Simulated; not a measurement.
{"series": "Pt clusters on Rh(111)", "what_changes": "the number of atoms", "about": "These values are gathered from the members' own records, and the series may have further members that aren't given here. A pair of members is compared in the methods that have both. The methods disagree on it if two put it in opposite orders, each by more than any stated margin, and it's otherwise too close to tell if one is within that margin. Signs are counted likewise. A percentage is null where the mean size is within the margin. Agreement between methods doesn't show that they're right.", "quantities": [{"quantity": "heaped less flat, for the whole cluster (positive if flat is lower), in eV", "methods_and_checks": ["Slab DFT in our DFT code, on the lowest flat and heaped clusters that a search with learned potentials and DFT found. Each semilocal method relaxed those, and any hybrid's or VASP's values are single points. A positive binding is a gain. One that breaks or much stretches a bond of the slab counts as reacted, and is used only where no other was found, or where most clusters react. A cluster is heaped if an atom sits on top of others, or stands over 1.2 Å above one and clearly further from the slab, so an upright one counts. Any other is called flat, and can be tilted, puckered or even three-dimensional. Either may be a saddle. This method missed our own marks against measurements. In r²SCAN+rVV10, dimers' binding on metals had a median error of 47% (0.09 eV; always guessing the measured median gives 34%), too strong in 6 of 14, with the right sign in 10 of 11 changes over 0.1 eV. Lone atoms' binding, nearly all on metals, had a median error of 26% (0.53 eV; always guessing the measured median gives 15%), too strong in 21 of 26, with the right sign in 48 of 62 changes over 0.1 eV. Whether the flat cluster of six is the lower gave the observed wetting in 50 of 59 pairs, and wrongly said 'wets' in 9 and 'does not wet' in 0, while guessing that metals alone are wetted gets 50. No nitride, silica or passivated face was among these. The search can miss a form's lowest cluster, and the slab, its mesh or a sheet's cell can be too small. A search of twice the effort from another seed, on 25 random pairs whose surface mostly stays intact, ended over 0.1 eV lower for 8 of 129 structures and as much higher for 1 (by at most 1.2 eV, or 11% of that one's binding against free atoms). It found 6 forms that the first hadn't, and missed 3. With a denser mesh (and a metal one layer thicker) or a wider sheet, the binding per atom of 12 clusters of four against free atoms moved by at most 0.09 eV (2%). Heaped less flat moved by at most 0.11 eV (10% of its mean size), but for one case whose new search missed the lowest heap, by 2.0 eV."], "members": [{"member": "2 atoms", "note": "Its own record lists doubts.", "PBEsol": 2.39, "r²SCAN+rVV10": 2.42, "RPBE": 1.78}, {"member": "3 atoms", "note": "Its own record lists doubts.", "PBEsol": 1.64, "r²SCAN+rVV10": 1.72, "RPBE": 1.28}, {"member": "4 atoms", "note": "Its own record lists doubts.", "PBEsol": 1.01, "r²SCAN+rVV10": 1.09, "RPBE": 0.78}, {"member": "5 atoms", "note": "Its own record lists doubts.", "PBEsol": 0.99, "r²SCAN+rVV10": 1.0, "RPBE": 0.75}, {"member": "6 atoms", "note": "Its own record lists doubts.", "PBEsol": 1.24, "r²SCAN+rVV10": 1.25, "RPBE": 1.11}], "agreement": {"margin": 0.05, "all methods": {"on_each_member's_sign": {"agree": 5, "disagree": 0}, "on_each_pair's_order": {"agree": 9, "disagree": 0, "too_close_to_tell": 1}}, "r²SCAN+rVV10 against PBEsol": {"on_each_member's_sign": {"agree": 5, "disagree": 0}, "on_each_pair's_order": {"agree": 9, "disagree": 0, "too_close_to_tell": 1}, "mean_difference": 0.042, "mean_absolute_difference_as_percent_of_the_mean_size": 2.9, "mean_absolute_difference_in_changes_between_members_as_percent_of_their_mean_size": 6.1}, "RPBE against PBEsol": {"on_each_member's_sign": {"agree": 5, "disagree": 0}, "on_each_pair's_order": {"agree": 9, "disagree": 0, "too_close_to_tell": 1}, "mean_difference": -0.314, "mean_absolute_difference_as_percent_of_the_mean_size": 21.6, "mean_absolute_difference_in_changes_between_members_as_percent_of_their_mean_size": 31.8}}}, {"quantity": "binding of the last atom, against a lone adatom, in eV", "methods_and_checks": ["Slab DFT in our DFT code, on the lowest flat and heaped clusters that a search with learned potentials and DFT found. Each semilocal method relaxed those, and any hybrid's or VASP's values are single points. A positive binding is a gain. One that breaks or much stretches a bond of the slab counts as reacted, and is used only where no other was found, or where most clusters react. A cluster is heaped if an atom sits on top of others, or stands over 1.2 Å above one and clearly further from the slab, so an upright one counts. Any other is called flat, and can be tilted, puckered or even three-dimensional. Either may be a saddle. This method missed our own marks against measurements. In r²SCAN+rVV10, dimers' binding on metals had a median error of 47% (0.09 eV; always guessing the measured median gives 34%), too strong in 6 of 14, with the right sign in 10 of 11 changes over 0.1 eV. Lone atoms' binding, nearly all on metals, had a median error of 26% (0.53 eV; always guessing the measured median gives 15%), too strong in 21 of 26, with the right sign in 48 of 62 changes over 0.1 eV. Whether the flat cluster of six is the lower gave the observed wetting in 50 of 59 pairs, and wrongly said 'wets' in 9 and 'does not wet' in 0, while guessing that metals alone are wetted gets 50. No nitride, silica or passivated face was among these. The search can miss a form's lowest cluster, and the slab, its mesh or a sheet's cell can be too small. A search of twice the effort from another seed, on 25 random pairs whose surface mostly stays intact, ended over 0.1 eV lower for 8 of 129 structures and as much higher for 1 (by at most 1.2 eV, or 11% of that one's binding against free atoms). It found 6 forms that the first hadn't, and missed 3. With a denser mesh (and a metal one layer thicker) or a wider sheet, the binding per atom of 12 clusters of four against free atoms moved by at most 0.09 eV (2%). Heaped less flat moved by at most 0.11 eV (10% of its mean size), but for one case whose new search missed the lowest heap, by 2.0 eV."], "members": [{"member": "2 atoms", "note": "Its own record lists doubts.", "PBEsol": 0.46, "r²SCAN+rVV10": 0.42, "RPBE": 0.29}, {"member": "3 atoms", "note": "Its own record lists doubts.", "PBEsol": 0.93, "r²SCAN+rVV10": 0.93, "RPBE": 0.74}, {"member": "4 atoms", "note": "Its own record lists doubts.", "PBEsol": 0.58, "r²SCAN+rVV10": 0.48, "RPBE": 0.29}, {"member": "5 atoms", "note": "Its own record lists doubts.", "PBEsol": 1.1, "r²SCAN+rVV10": 0.99, "RPBE": 0.69}, {"member": "6 atoms", "note": "Its own record lists doubts.", "PBEsol": 1.3, "r²SCAN+rVV10": 1.29, "RPBE": 1.0}], "agreement": {"margin": 0.05, "all methods": {"on_each_member's_sign": {"agree": 5, "disagree": 0}, "on_each_pair's_order": {"agree": 8, "disagree": 0, "too_close_to_tell": 2}}, "r²SCAN+rVV10 against PBEsol": {"on_each_member's_sign": {"agree": 5, "disagree": 0}, "on_each_pair's_order": {"agree": 10, "disagree": 0}, "mean_difference": -0.052, "mean_absolute_difference_as_percent_of_the_mean_size": 5.9, "mean_absolute_difference_in_changes_between_members_as_percent_of_their_mean_size": 14.1}, "RPBE against PBEsol": {"on_each_member's_sign": {"agree": 5, "disagree": 0}, "on_each_pair's_order": {"agree": 8, "disagree": 0, "too_close_to_tell": 2}, "mean_difference": -0.272, "mean_absolute_difference_as_percent_of_the_mean_size": 31.1, "mean_absolute_difference_in_changes_between_members_as_percent_of_their_mean_size": 26.8}}}, {"quantity": "energy per atom over the bulk metal, in eV", "methods_and_checks": ["Slab DFT in our DFT code, on the lowest flat and heaped clusters that a search with learned potentials and DFT found. Each semilocal method relaxed those, and any hybrid's or VASP's values are single points. A positive binding is a gain. One that breaks or much stretches a bond of the slab counts as reacted, and is used only where no other was found, or where most clusters react. A cluster is heaped if an atom sits on top of others, or stands over 1.2 Å above one and clearly further from the slab, so an upright one counts. Any other is called flat, and can be tilted, puckered or even three-dimensional. Either may be a saddle. This method missed our own marks against measurements. In r²SCAN+rVV10, dimers' binding on metals had a median error of 47% (0.09 eV; always guessing the measured median gives 34%), too strong in 6 of 14, with the right sign in 10 of 11 changes over 0.1 eV. Lone atoms' binding, nearly all on metals, had a median error of 26% (0.53 eV; always guessing the measured median gives 15%), too strong in 21 of 26, with the right sign in 48 of 62 changes over 0.1 eV. Whether the flat cluster of six is the lower gave the observed wetting in 50 of 59 pairs, and wrongly said 'wets' in 9 and 'does not wet' in 0, while guessing that metals alone are wetted gets 50. No nitride, silica or passivated face was among these. The search can miss a form's lowest cluster, and the slab, its mesh or a sheet's cell can be too small. A search of twice the effort from another seed, on 25 random pairs whose surface mostly stays intact, ended over 0.1 eV lower for 8 of 129 structures and as much higher for 1 (by at most 1.2 eV, or 11% of that one's binding against free atoms). It found 6 forms that the first hadn't, and missed 3. With a denser mesh (and a metal one layer thicker) or a wider sheet, the binding per atom of 12 clusters of four against free atoms moved by at most 0.09 eV (2%). Heaped less flat moved by at most 0.11 eV (10% of its mean size), but for one case whose new search missed the lowest heap, by 2.0 eV."], "members": [{"member": "2 atoms", "note": "Its own record lists doubts.", "PBEsol": 0.96, "r²SCAN+rVV10": 0.95, "RPBE": 0.63}, {"member": "3 atoms", "note": "Its own record lists doubts.", "PBEsol": 0.72, "r²SCAN+rVV10": 0.71, "RPBE": 0.43}, {"member": "4 atoms", "note": "Its own record lists doubts.", "PBEsol": 0.69, "r²SCAN+rVV10": 0.7, "RPBE": 0.45}, {"member": "5 atoms", "note": "Its own record lists doubts.", "PBEsol": 0.57, "r²SCAN+rVV10": 0.59, "RPBE": 0.38}, {"member": "6 atoms", "note": "Its own record lists doubts.", "PBEsol": 0.46, "r²SCAN+rVV10": 0.47, "RPBE": 0.28}], "agreement": {"margin": 0.04, "all methods": {"on_each_member's_sign": {"agree": 5, "disagree": 0}, "on_each_pair's_order": {"agree": 9, "disagree": 0, "too_close_to_tell": 1}}, "r²SCAN+rVV10 against PBEsol": {"on_each_member's_sign": {"agree": 5, "disagree": 0}, "on_each_pair's_order": {"agree": 9, "disagree": 0, "too_close_to_tell": 1}, "mean_difference": 0.004, "mean_absolute_difference_as_percent_of_the_mean_size": 1.8, "mean_absolute_difference_in_changes_between_members_as_percent_of_their_mean_size": 7.0}, "RPBE against PBEsol": {"on_each_member's_sign": {"agree": 5, "disagree": 0}, "on_each_pair's_order": {"agree": 9, "disagree": 0, "too_close_to_tell": 1}, "mean_difference": -0.246, "mean_absolute_difference_as_percent_of_the_mean_size": 36.2, "mean_absolute_difference_in_changes_between_members_as_percent_of_their_mean_size": 34.8}}}]}